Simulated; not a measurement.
{"material": "Pm-3m CoAl(110) on P4₂/mcm AgTaF₆(102)", "family": "metals on semiconductors and insulators", "design": {"substrate": "AgTaF6", "film": "CoAl", "fit": 1}, "method": "One abrupt interface between two stoichiometric slabs in vacuum, at 0 K, with the film strained to the substrate. Indices are on the axes of each space group's standard setting. Each crystal was relaxed beforehand in r²SCAN+rVV10 in VASP. The learned potential PET-MAD ranked its faces and endings, and with D3 chose the arrangement, and but for magnetic metals and some other magnets set the film's thinning and inner displacements and each slab's far face, which DFT holds as they are. r²SCAN+rVV10 in our DFT code (PAW, 480 eV, dipole correction) relaxed up to 6 Å on each side of the interface, and the same atoms of each slab alone, for up to three pairs of endings. The values are those of the pair with the highest work of separation less the cost of its two cuts, which is the potential's less what the bare slabs gain in DFT. Band edges are those of the unstrained bulk crystals in HSE06, plus any spin–orbit shift from r²SCAN in VASP, lined up by the atoms' potentials in each slab's middle, and followed to the interface along any field there.", "check_against_measurements": {"summary": "The barriers were compared with published measurements on 249 pairs, whatever face was measured and with a pair's two barriers related by its measured gap, and were 0.45 eV off for electrons and 0.53 for holes (root mean square), with the largest misses on wide gaps. Their differences between two substrates under one metal beat predicting none, though for electrons only narrowly without the gaps of over 5 eV, but those between two metals on one substrate didn't: they were 0.44 eV off against 0.38, though 70% of those measured at 0.2 eV or more had the right sign. The works were compared with those of 62 pairs, mostly from liquid drops on ceramics or glass and then raised by 28% (the median by which the solid metals' calculated surface energies exceed their liquids' measured surface tensions), and were 0.76 J/m² too high on average, most of all on nitrides, SiC and diamond, and their differences were worse than predicting none (1.04 against 0.54 J/m²). The dipole is unchecked. Where two metals' barriers were calculated to differ by 0.65 eV or more, the measured difference was typically a third of that, so a ranking of metals is the calculation's, and may not hold in real contacts. The 25 electron barriers that were calculated at 0.6 eV or less, with 1.5 eV or more for holes, were 0.5 eV too low on average. About a fifth of the library was added after this comparison: most of its magnets, ordered alloys and semimetals, every crystal of over 24 atoms, and those with Pr, Nd or a noble gas. Eleven electron barriers with those metals, seven of them Cr's, were then 0.77 eV off, or 0.43 without Cr on BN, which was 2.2 eV too low. Three more were stopped unfinished.", "properties": {"electron barrier": {"bar": "missed, with an error in a change of substrate of 0.63 eV, against a bar of 0.40 and 1.31 for predicting no change", "least_change_taken_as_resolved": "0.65 eV"}, "hole barrier": {"bar": "missed, with an error in a change of substrate of 0.80 eV, against a bar of 0.40 and 1.71 for predicting no change", "least_change_taken_as_resolved": "0.8 eV"}}, "failed": {"a barrier's change between two metals on one substrate": "an error of 0.44 eV, against a bar of 0.40 and 0.38 for predicting no change", "work of separation": "an error in a change of 1.04 J/m², against a bar of 0.45 and 0.54 for predicting no change"}}, "known_limit": "Against measurements of liquid metals on crystals with a gap, this method's works of separation did worse than predicting no change. They are those of ideal, clean faces, and can be many times the measured ones, above all on diamond, SiC and nitrides.", "warnings": ["Nothing tests how far the two crystals would react in time, or whether this interface could be grown. Other faces, endings or oxygen contents can give very different values."], "caution": "Some of these results are doubtful; see the notes after them.", "substrate": {"formula": "AgTaF6", "space_group": "P4_2/mcm", "lattice_lengths_A": [4.951, 4.951, 9.277], "face": "(102)", "cells_in_the_ending": 1, "outer_planes_before_relaxing": "F₂, F₂ at 0.7 Å, F₂ at 1.3 Å, Ag₂Ta₂ at 1.6 Å (the cut goes through a plane of F₄, and leaves it partly filled, with F₂)", "on_the_relaxed_bare_face": "each element's outermost atom lies at a depth of 0.0 Å for F, 1.5 Å for Ta and 1.9 Å for Ag", "hse06_gap_eV": 5.2, "r2scan_rvv10_gap_without_spin_orbit_coupling_eV": 3.81, "spin_orbit_coupling_included": true, "bare_ionisation_energy_eV": 8.7, "bare_electron_affinity_eV": 3.5}, "film": {"formula": "CoAl", "space_group": "Pm-3m", "lattice_lengths_A": [2.817, 2.817, 2.817], "face": "(110)", "cells_in_the_ending": 1, "outer_planes_before_relaxing": "CoAl, CoAl at 2.0 Å", "on_the_relaxed_bare_face": "each element's outermost atom lies at a depth of 0.0 Å for Al and 0.2 Å for Co", "note": "The lattice lengths are the unstrained crystal's, and the bare levels the strained film's.", "bare_work_function_eV": 5.0}, "fit": "6 cells of CoAl(110) on 1 of AgTaF₆(102), with [1-11] along [010], in 67.2 Å² and 168 atoms; the film is strained by +1.5% and −1.7% in the plane and +0.3% along its normal", "values": {"electron_barrier_eV": 2.25, "hole_barrier_eV": 2.95, "work_of_separation_J_per_m2": 1.08, "shortest_distance_across_A": 1.95, "interface_dipole_eV": -0.74}, "standard_errors": {}, "definitions": {"electron_barrier_eV": "The substrate's conduction edge less the Fermi level.", "hole_barrier_eV": "The Fermi level less the substrate's valence edge.", "work_of_separation_J_per_m2": "The energy to part the interface into two relaxed slabs, with the film still strained.", "shortest_distance_across_A": "The shortest distance between an atom of the substrate and one of the film.", "interface_dipole_eV": "How far joining raises the film's levels against the substrate's, from where a common vacuum level puts them."}, "search": ["the learned potential PET-MAD, with D3's dispersion, relaxed 32 placings, and has a work of separation of 1.08 J/m² for this one", "AgTaF₆ ends, before relaxing and in one cell of its face, in F₂, F₂ at 0.7 Å, F₂ at 1.3 Å, Ag₂Ta₂ at 1.6 Å (the cut goes through a plane of F₄, and leaves it partly filled, with F₂)", "CoAl ends, before relaxing and in one cell of its face, in CoAl, CoAl at 2.0 Å"], "other_endings": [], "bonding": "shortest distance across 1.95 Å (Al–F, the film's atom first); contacts within 1.17 times their covalent radii and 0.7 Å of both atoms' shortest: Al–F 3.0 per nm² at 1.95–1.98 Å, Co–F 1.5 per nm² at 2.11 Å, Co–Ag 6.0 per nm² at 2.54–2.60 Å, Al–Ag 6.0 per nm² at 2.77–2.94 Å", "structure": {"cell_A": [[4.951, 0.0, 0.0], [0.0, 13.568, 0.0], [0.0, 0.0, 46.08]], "symbols": "F F F F F F Ag Ag Ta Ta F F F F F F F F F F F F Ag Ag Ta Ta F F F F F F F F F F F F Ag Ag Ta Ta F F F F F F F F F F F F Ag Ag Ta Ta F F F F F F F F F F F F Ag Ag Ta Ta F F F F F F F F F F F F Ag Ag Ta Ta F F F F F F Co Al Co Al Co Al Co Al Co Al Co Al Co Al Co Al Co Al Co Al Co Al Co Al Co Al Co Al Co Al Co Al Co Al Co Al Co Al Co Al Co Al Co Al Co Al Co Al Co Al Co Al Co Al Co Al Co Al Co Al Co Al Co Al Co Al Co Al Co Al Co Al", "substrate_atoms": 96, "positions_from_the_learned_potential_A": [[3.42, 0.68, 6.95], [1.53, 7.42, 6.94], [3.65, 5.95, 7.93], [1.32, 12.75, 7.93], [3.52, 8.76, 8.1], [1.43, 1.98, 8.13], [0.07, 3.77, 8.9], [4.86, 10.54, 8.92], [2.42, 7.25, 8.57], [2.53, 0.47, 8.58], [1.27, 5.82, 9.1], [3.7, 12.61, 9.1], [1.17, 8.45, 9.42], [3.79, 1.66, 9.45], [1.62, 0.42, 10.28], [3.34, 7.22, 10.26], [3.35, 4.4, 10.47], [1.6, 11.18, 10.47], [3.87, 9.95, 11.22], [1.07, 3.18, 11.22], [3.44, 12.54, 11.86], [1.52, 5.77, 11.87], [4.87, 7.54, 12.0], [0.06, 0.76, 11.99], [2.49, 10.92, 12.14], [2.46, 4.14, 12.14], [1.54, 9.29, 12.38], [3.41, 2.51, 12.37], [1.12, 11.87, 13.06], [3.83, 5.08, 13.06], [1.52, 3.88, 13.77], [3.44, 10.66, 13.77], [3.44, 7.92, 13.89], [1.52, 1.14, 13.89], [3.83, 13.5, 14.6], [1.12, 6.72, 14.6], [3.44, 2.54, 15.2], [1.52, 9.32, 15.2], [0.0, 11.1, 15.52], [0.0, 4.32, 15.52], [2.48, 0.92, 15.52], [2.48, 7.71, 15.52], [1.52, 12.88, 15.84], [3.44, 6.09, 15.84], [1.12, 1.91, 16.45], [3.83, 8.7, 16.45], [1.52, 7.49, 17.16], [3.44, 0.71, 17.16], [3.44, 11.54, 17.27], [1.52, 4.75, 17.27], [3.83, 3.55, 17.98], [1.12, 10.33, 17.98], [3.44, 6.15, 18.59], [1.52, 12.94, 18.59], [0.0, 1.14, 18.91], [0.0, 7.93, 18.91], [2.48, 4.54, 18.91], [2.48, 11.32, 18.91], [1.52, 2.92, 19.23], [3.44, 9.7, 19.23], [1.12, 5.52, 19.83], [3.83, 12.31, 19.83], [1.52, 11.11, 20.54], [3.44, 4.32, 20.54], [3.44, 1.58, 20.66], [1.52, 8.36, 20.66], [3.83, 7.16, 21.37], [1.12, 0.38, 21.37], [3.64, 9.78, 21.83], [1.25, 2.97, 21.8], [0.04, 5.05, 22.1], [4.87, 11.82, 22.08], [2.55, 8.29, 22.28], [2.39, 1.52, 22.27], [1.61, 6.68, 22.78], [3.39, 13.54, 22.83], [1.27, 9.45, 23.04], [3.6, 2.77, 23.05], [1.47, 1.36, 23.93], [3.48, 8.13, 23.91], [3.8, 5.36, 24.4], [1.3, 12.16, 24.23], [3.92, 11.1, 24.41], [1.17, 4.21, 24.28], [3.04, 13.41, 25.83], [1.67, 6.59, 25.54], [0.92, 8.28, 27.09], [1.1, 1.46, 27.0], [2.53, 11.62, 25.52], [2.41, 4.85, 25.51], [1.9, 9.83, 25.63], [2.96, 3.07, 25.88], [1.13, 11.87, 26.94], [3.45, 5.29, 27.11], [1.05, 4.6, 26.97], [3.59, 11.27, 27.12], [3.5, 1.49, 38.98], [2.67, 3.75, 39.14], [1.84, 2.62, 37.04], [4.32, 2.62, 37.09], [3.49, 1.49, 35.08], [2.67, 3.75, 35.09], [1.85, 2.62, 33.11], [4.32, 2.62, 33.09], [3.5, 1.49, 31.15], [2.67, 3.76, 31.09], [1.83, 2.58, 29.25], [4.29, 2.6, 29.03], [0.19, 3.75, 38.98], [4.32, 6.01, 39.14], [3.49, 4.88, 37.04], [1.02, 4.88, 37.09], [0.19, 3.75, 35.08], [4.32, 6.01, 35.09], [3.49, 4.88, 33.11], [1.01, 4.88, 33.09], [0.19, 3.76, 31.1], [4.31, 6.0, 31.12], [3.52, 4.89, 29.14], [1.02, 4.86, 28.91], [3.5, 8.27, 38.98], [2.67, 10.53, 39.14], [1.84, 9.4, 37.04], [4.32, 9.4, 37.09], [3.49, 8.27, 35.08], [2.67, 10.53, 35.09], [1.85, 9.4, 33.12], [4.32, 9.41, 33.1], [3.49, 8.27, 31.17], [2.68, 10.54, 31.11], [1.82, 9.4, 29.27], [4.31, 9.36, 29.08], [1.84, 6.01, 38.98], [1.02, 8.27, 39.14], [0.19, 7.14, 37.04], [2.67, 7.14, 37.09], [1.84, 6.01, 35.08], [1.02, 8.27, 35.09], [0.19, 7.14, 33.12], [2.66, 7.13, 33.1], [1.84, 6.0, 31.12], [1.02, 8.27, 31.15], [0.22, 7.13, 29.27], [2.68, 7.18, 29.1], [0.19, 10.53, 38.98], [4.32, 12.8, 39.14], [3.49, 11.66, 37.04], [1.02, 11.66, 37.09], [0.19, 10.53, 35.08], [4.32, 12.79, 35.09], [3.5, 11.67, 33.11], [1.02, 11.66, 33.09], [0.2, 10.54, 31.12], [4.32, 12.79, 31.09], [3.48, 11.64, 29.15], [1.02, 11.69, 28.91], [1.84, 12.79, 38.98], [1.02, 1.49, 39.14], [0.19, 0.36, 37.04], [2.67, 0.36, 37.09], [1.84, 12.79, 35.08], [1.02, 1.49, 35.09], [0.19, 0.35, 33.11], [2.67, 0.35, 33.09], [1.85, 12.78, 31.11], [1.02, 1.48, 31.14], [0.22, 0.39, 29.23], [2.72, 0.37, 29.06]], "relaxed_positions_A": [[3.42, 0.68, 6.95], [1.53, 7.42, 6.94], [3.65, 5.95, 7.93], [1.32, 12.75, 7.93], [3.52, 8.76, 8.1], [1.43, 1.98, 8.13], [0.07, 3.77, 8.9], [4.86, 10.54, 8.92], [2.42, 7.25, 8.57], [2.53, 0.47, 8.58], [1.27, 5.82, 9.1], [3.7, 12.61, 9.1], [1.17, 8.45, 9.42], [3.79, 1.66, 9.45], [1.62, 0.42, 10.28], [3.34, 7.22, 10.26], [3.35, 4.4, 10.47], [1.6, 11.18, 10.47], [3.87, 9.95, 11.22], [1.07, 3.18, 11.22], [3.44, 12.54, 11.86], [1.52, 5.77, 11.87], [4.87, 7.54, 12.0], [0.06, 0.76, 11.99], [2.49, 10.92, 12.14], [2.46, 4.14, 12.14], [1.54, 9.29, 12.38], [3.41, 2.51, 12.37], [1.12, 11.87, 13.06], [3.83, 5.08, 13.06], [1.52, 3.88, 13.77], [3.44, 10.66, 13.77], [3.44, 7.92, 13.89], [1.52, 1.14, 13.89], [3.83, 13.5, 14.6], [1.12, 6.72, 14.6], [3.44, 2.54, 15.2], [1.52, 9.32, 15.2], [0.0, 11.1, 15.52], [0.0, 4.32, 15.52], [2.48, 0.92, 15.52], [2.48, 7.71, 15.52], [1.52, 12.88, 15.84], [3.44, 6.09, 15.84], [1.12, 1.91, 16.45], [3.83, 8.7, 16.45], [1.52, 7.49, 17.16], [3.44, 0.71, 17.16], [3.44, 11.54, 17.27], [1.52, 4.75, 17.27], [3.83, 3.55, 17.98], [1.12, 10.33, 17.98], [3.44, 6.15, 18.59], [1.52, 12.94, 18.59], [0.0, 1.14, 18.91], [0.0, 7.93, 18.91], [2.48, 4.54, 18.91], [2.48, 11.32, 18.91], [1.52, 2.92, 19.23], [3.44, 9.7, 19.23], [1.12, 5.52, 19.83], [3.83, 12.31, 19.83], [1.52, 11.11, 20.54], [3.44, 4.32, 20.54], [3.44, 1.58, 20.66], [1.52, 8.36, 20.66], [3.83, 7.16, 21.37], [1.12, 0.38, 21.37], [3.66, 9.78, 21.8], [1.26, 2.98, 21.78], [0.02, 5.03, 22.15], [4.91, 11.81, 22.14], [2.56, 8.3, 22.28], [2.38, 1.53, 22.28], [1.58, 6.72, 22.77], [3.39, 13.55, 22.82], [1.3, 9.51, 23.02], [3.59, 2.76, 23.05], [1.44, 1.37, 23.91], [3.49, 8.14, 23.9], [3.73, 5.36, 24.34], [1.23, 12.19, 24.26], [3.82, 11.1, 24.36], [1.14, 4.21, 24.3], [3.02, 13.41, 25.8], [1.64, 6.61, 25.5], [0.94, 8.28, 27.12], [1.12, 1.47, 27.03], [2.48, 11.62, 25.53], [2.39, 4.86, 25.52], [1.84, 9.83, 25.6], [2.92, 3.08, 25.86], [1.11, 11.88, 26.97], [3.48, 5.32, 27.06], [1.05, 4.63, 27.0], [3.57, 11.25, 27.09], [3.51, 1.49, 39.03], [2.68, 3.76, 39.19], [1.85, 2.62, 37.09], [4.33, 2.62, 37.14], [3.51, 1.49, 35.13], [2.68, 3.75, 35.14], [1.86, 2.63, 33.15], [4.33, 2.63, 33.13], [3.51, 1.49, 31.17], [2.68, 3.76, 31.1], [1.8, 2.55, 29.27], [4.27, 2.62, 29.05], [0.21, 3.75, 39.03], [4.33, 6.02, 39.19], [3.51, 4.88, 37.09], [1.03, 4.88, 37.14], [0.2, 3.75, 35.13], [4.33, 6.01, 35.14], [3.5, 4.88, 33.14], [1.03, 4.88, 33.13], [0.2, 3.76, 31.13], [4.32, 6.0, 31.13], [3.53, 4.91, 29.16], [1.04, 4.86, 28.94], [3.51, 8.28, 39.03], [2.68, 10.54, 39.19], [1.85, 9.41, 37.09], [4.33, 9.41, 37.14], [3.51, 8.28, 35.13], [2.68, 10.54, 35.14], [1.86, 9.41, 33.16], [4.33, 9.42, 33.14], [3.5, 8.28, 31.2], [2.68, 10.55, 31.13], [1.8, 9.38, 29.29], [4.3, 9.36, 29.11], [1.86, 6.01, 39.03], [1.03, 8.28, 39.19], [0.2, 7.14, 37.09], [2.68, 7.15, 37.14], [1.86, 6.01, 35.13], [1.03, 8.28, 35.14], [0.2, 7.14, 33.16], [2.68, 7.14, 33.14], [1.85, 6.0, 31.15], [1.03, 8.28, 31.2], [0.26, 7.16, 29.3], [2.7, 7.18, 29.13], [0.21, 10.54, 39.03], [4.33, 12.8, 39.19], [3.51, 11.67, 37.09], [1.03, 11.67, 37.14], [0.2, 10.54, 35.13], [4.33, 12.8, 35.14], [3.51, 11.67, 33.14], [1.03, 11.67, 33.12], [0.2, 10.55, 31.15], [4.34, 12.79, 31.1], [3.49, 11.64, 29.16], [1.02, 11.7, 28.94], [1.86, 12.8, 39.03], [1.03, 1.49, 39.19], [0.2, 0.36, 37.09], [2.68, 0.36, 37.14], [1.86, 12.8, 35.13], [1.03, 1.49, 35.14], [0.2, 0.35, 33.15], [2.68, 0.36, 33.13], [1.87, 12.79, 31.14], [1.03, 1.49, 31.19], [0.27, 0.44, 29.26], [2.75, 0.36, 29.08]], "largest_force_eV_per_A": 0.065}, "notes_on_the_results": {"warnings": ["AgTaF₆'s bare levels, and so the dipole, are those of its partly filled plane, and may be far from a real surface's. So may the line-up, where the crystals hardly bond.", "The joined cell has rearranged, moving an atom of Ag in AgTaF₆ by 1.8 Å, and another search could end elsewhere.", "Alone, the slab of AgTaF₆ has rearranged, moving an atom of F by 1.2 Å. Its bare levels are that slab's, and the work is measured against it."]}, "run_times": ["structure search with the learned potential PET-MAD and D3 (168 atoms): 459 s on 16 vCPUs (AMD EPYC).", "r²SCAN+rVV10 potentials and edges of a bulk crystal in our DFT code (16 atoms): 7 s on 16 vCPUs (AMD EPYC).", "HSE06 band edges of a bulk crystal in our DFT code (16 atoms): 9 s on 16 vCPUs (AMD EPYC).", "r²SCAN+rVV10 relaxation of a slab in our DFT code, 3 runs (72 to 168 atoms): 48 to 910 s each on 16 vCPUs (AMD EPYC).", "r²SCAN+rVV10 single point of a slab in our DFT code (168 atoms): 344 s on 60 vCPUs (Intel Xeon).", "r²SCAN+rVV10 single point of a slab in our DFT code, 2 runs (72 to 96 atoms): 77 to 173 s each on 16 vCPUs (AMD EPYC)."]}